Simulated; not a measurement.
{"series": "Thermal ALD from MoO2Br2 and Si2H6", "what_changes": "the film or its face", "about": "These values are gathered from the members' own records, and the series may have further members that aren't given here. A pair of members is compared in the methods that have both. The methods disagree on it if two put it in opposite orders, each by more than any stated margin, and it's otherwise too close to tell if one is within that margin. Signs are counted likewise. A percentage is null where the mean size is within the margin. Agreement between methods doesn't show that they're right.", "quantities": [{"quantity": "the lowest temperature at which the film grows, limited or not, in K", "methods_and_checks": ["Our own mean-field simulations of thermal ALD on one face of the film, every 25 °C from 50 to 650 °C, with rate constants from plane-wave DFT: rev-vdW-DF2's structures and vibrations, and each functional's single points. Doses are 10 Pa of the precursor for 2 s and 100 Pa of each co-reactant for 10 s. optB88-vdW is close kin to rev-vdW-DF2, and RPBE has no dispersion, which can give a molecule a false barrier to landing. The model has only the film's own surface and buries free carbon only where a quantity says so, so it can miss the decomposition that ends a real window. It assumes that by-products never return, so that an uphill cycle can run, that a dose of Si or B limits itself, and that just one layer of a compound film can react in a cycle, and mixes freely. It also assumes that H and a co-reactant's own species don't crowd the precursor's, though in DFT's layers they do. Many windows rest on that, so a note gives rev-vdW-DF2's value with shared crowding where it differs. Each cycle has its own list of steps, whose choice can change a carbon-bearing precursor's growth hundreds of times, and decide whether there is any. A full layer can jam, since a step's products need their whole size in it, which can give a false lack of growth. Growth can be very sensitive to those sizes: making one residue 7% smaller cut one cycle's a hundredfold, and giving fragments that differ only in H their own sizes, in place of one, moved some onsets by over 200 K, in several functionals alike. Growth counts as the film's where it's near its composition, the precursor doesn't go on depositing with its residues, and no one foreign solid stays favoured, with over one atom a nm² of its foreign elements on the face, through all the doses (in unlimited growth, the precursor's) of the last cycle, or of most of the last ones where they swing. One usually is after some dose, so a real film may be impure. Growth doesn't count as self-limited where a longer dose of the precursor, or of a co-reactant with Al or Zn, was found to raise the deposit steeply, to several layers. All four functionals put every checked deposition from a halide, a carbonyl or RuO4 too far uphill, by about half of its enthalpy's mean size, so a lack of growth, or etching, may be false even where they agree. This model missed our pass mark against published processes (70% of each outcome right, and temperatures within 50 K, better than guessing their median and 75% in order). So did an earlier version, whose cases guided its changes. It ran at its own doses, on flat faces, and is fitted to no case, but wasn't built blind to any. Growth counted, self-limited or not, at any temperature that the paper tried, unless one foreign solid stayed favoured. The figures are rev-vdW-DF2's. Its new cases are too few for a pass. Of 6 processes that grew the metal, it grew it in 3, but all of those are just old cases with one more dose. In 6 that grew an oxide or a nitride, it grew no metal, but nothing else either. For 7 precursors, its temperatures of decomposition were a mean 219 K from the published ones (42% of the absolute temperature; +162 K with its sign), or 120 K (23%; +40 K) if their carbon can become graphite, against 85 K for guessing their median. Many of the published ones are only upper bounds, and one is disputed. On the old cases, which are no test of the changes, it grew the metal in 19 of the 24 that did (RPBE in 4, and rev-vdW-DF2 in 2 if every adsorbate crowds every other), and wrongly in 3 of the 11 that didn't. It was off by 78 K (16%; +58 K) in 18 lowest reported temperatures of growth, against 47 K for guessing, and by 267 K (50%; +255 K) in 8 of decomposition, or 126 K (24%; +37 K) with graphite, against 86 K. Temperatures outside 50 to 650 °C count as those ends, and without graphite 9 of the 15 precursors didn't decompose below 650 °C. Most of the processes that grew the metal burn the ligands of Ru, Rh or Ir, and none confirms the model's growth from a chloride, or of a silicide or an aluminide. The model also missed our pass mark on published processes for Co, Cu, Ni, Pt, W and four nitrides, with no silicide or aluminide among them. They were listed beforehand, but the model was then changed after runs on closely related cycles, and a few weren't calculated. In rev-vdW-DF2 it grew the metal in 13 of 15 that did (7 if every adsorbate crowds every other, and 4 in RPBE), though two of those were only a Cu precursor's own decomposition. The count stayed at 13 until more of nitrogen's steps were added, which made it 14, but that came after these results had been seen, so the gain is no test. It grew the metal in just 2 of 12 more that had been set aside as poorer tests. It grew a conducting nitride in 2 of 10 that did, and only from 450 °C. Of 28 that gave an oxide, another nitride or nothing, it wrongly grew the conductor in 11 (4 with that crowding), and nothing in 14. With O₂ or O₃ as the only co-reactant, all 12 processes of Co, Cu, Ni and W really gave oxides, but it gave the metal in 7. It was off by a mean 122 K (23% of the absolute temperature; +89 K with its sign) in 11 lowest reported temperatures of growth, most of all on the nitrides, against 79 K for guessing their median. In 11 temperatures of decomposition, many only bounds and none on Cu or Ni, it was off by 264 K (51%; +264 K), or 135 K (26%; +84 K) with graphite, against 66 K. Those figures count as 650 °C the 2 that didn't grow below that, and the 7 that didn't decompose (1 with graphite)."], "members": [{"member": "Mo(110)", "note": "None up to 923 K in rev-vdW-DF2, r²SCAN+rVV10 and optB88-vdW. The cycles already deposit from 848 K in rev-vdW-DF2 (solid MoSi2), 873 K in optB88-vdW (solid SiO2) and 723 K in RPBE (solid SiO2), and only the favouring of that solid keeps this from counting. How much of it would form wasn't calculated. SiO leaves as fast as its vapour pressure in the model allows at 550 to 650 °C in rev-vdW-DF2; 550 to 650 °C in optB88-vdW; 425 to 550 °C in RPBE. That rate is an upper bound, and the pressure can be several powers of ten off, so any etching, onset or end of growth there is unsure. Near or below the simulated amounts of O*, DFT's layers rebuild the face or react, so their saturation is unsure, and a real face may go on reacting.", "RPBE": 823.0}, {"member": "Mo(111)", "note": "None up to 923 K in rev-vdW-DF2, r²SCAN+rVV10 and optB88-vdW. The cycles already deposit from 723 K in RPBE (solid SiO2), and only the favouring of that solid keeps this from counting. How much of it would form wasn't calculated. MoO2Br or SiO leaves as fast as its vapour pressure in the model allows at 550 to 650 °C in rev-vdW-DF2; 525 to 550 °C in r²SCAN+rVV10; 500 to 650 °C in optB88-vdW; 425 to 525 °C in RPBE. That rate is an upper bound, and the pressure can be several powers of ten off, so any etching, onset or end of growth there is unsure. In rev-vdW-DF2 at 250 to 625 °C the cycles leave over 1.5 units of adsorbed oxide on each nm². Its crowding is from DFT's layers, which from 5 or 6 units a nm² are two storeys of linked oxide, so a real face may go on oxidising. Those curves are unsure among O*, and any oxyhalides keep their footprints. ", "RPBE": 798.0}, {"member": "Mo(321)", "note": "None up to 923 K in rev-vdW-DF2, r²SCAN+rVV10 and optB88-vdW. The cycles already deposit from 848 K in rev-vdW-DF2 (solid SiO2), 873 K in optB88-vdW (solid SiO2) and 723 K in RPBE (solid SiO2), and only the favouring of that solid keeps this from counting. How much of it would form wasn't calculated. In the model all sites are alike, and each fragment and top has the best place that was found, so on this face every site can act as the step's edge, and the terraces have no paths of their own. MoO3 or SiO leaves as fast as its vapour pressure in the model allows at 550 to 650 °C in rev-vdW-DF2; 550 to 650 °C in optB88-vdW; 425 to 525 °C in RPBE. That rate is an upper bound, and the pressure can be several powers of ten off, so any etching, onset or end of growth there is unsure. In rev-vdW-DF2 at 100 °C the cycles leave over 1.5 units of adsorbed oxide on each nm². It's crowded by its footprint, a rough rule on which the growth can depend strongly. Near or below the simulated amounts of O*, DFT's layers rebuild the face or react, so their saturation is unsure, and a real face may go on reacting.", "RPBE": 798.0}, {"member": "Mo₃Si(110)", "note": "None up to 923 K in rev-vdW-DF2, r²SCAN+rVV10, optB88-vdW and RPBE. SiO leaves as fast as its vapour pressure in the model allows at 550 to 650 °C in rev-vdW-DF2; 550 to 650 °C in optB88-vdW; 425 to 550 °C in RPBE. That rate is an upper bound, and the pressure can be several powers of ten off, so any etching, onset or end of growth there is unsure. Near or below the simulated amounts of O*, DFT's layers rebuild the face or react, so their saturation is unsure, and a real face may go on reacting."}, {"member": "Mo₅Si₃(110)", "note": "None up to 923 K in rev-vdW-DF2, r²SCAN+rVV10, optB88-vdW and RPBE. MoOBr2 or SiO leaves as fast as its vapour pressure in the model allows at 550 to 650 °C in rev-vdW-DF2; 375 °C in r²SCAN+rVV10; 550 to 650 °C in optB88-vdW; 425 to 550 °C in RPBE. That rate is an upper bound, and the pressure can be several powers of ten off, so any etching, onset or end of growth there is unsure. Near or below the simulated amounts of O*, DFT's layers rebuild the face or react, so their saturation is unsure, and a real face may go on reacting."}, {"member": "hexagonal MoSi₂(10-11)", "note": "None up to 923 K in rev-vdW-DF2, r²SCAN+rVV10, optB88-vdW and RPBE. The cycles already deposit from 848 K in rev-vdW-DF2 (solid SiO2) and 873 K in optB88-vdW (solid SiO2), and only the favouring of that solid keeps this from counting. How much of it would form wasn't calculated. MoOBr3 or SiO leaves as fast as its vapour pressure in the model allows at 550 to 650 °C in rev-vdW-DF2; 75 and 550 to 650 °C in optB88-vdW; 425 to 475 °C in RPBE. That rate is an upper bound, and the pressure can be several powers of ten off, so any etching, onset or end of growth there is unsure. Near or below the simulated amounts of O*, DFT's layers rebuild the face or react, so their saturation is unsure, and a real face may go on reacting."}, {"member": "tetragonal MoSi₂(110)", "note": "None up to 923 K in rev-vdW-DF2, r²SCAN+rVV10 and optB88-vdW. The cycles already deposit from 848 K in rev-vdW-DF2 (solid SiO2), 848 K in optB88-vdW (solid SiO2) and 723 K in RPBE (solid SiO2), and only the favouring of that solid keeps this from counting. How much of it would form wasn't calculated. MoO2Br or SiO leaves as fast as its vapour pressure in the model allows at 550 to 650 °C in rev-vdW-DF2; 500 and 550 to 650 °C in optB88-vdW; 425 to 550 °C in RPBE. That rate is an upper bound, and the pressure can be several powers of ten off, so any etching, onset or end of growth there is unsure.", "RPBE": 773.0}, {"member": "tetragonal MoSi₂(112)", "note": "None up to 923 K in rev-vdW-DF2, r²SCAN+rVV10, optB88-vdW and RPBE. The cycles already deposit from 848 K in rev-vdW-DF2 (solid SiO2) and 873 K in optB88-vdW (solid SiO2), and only the favouring of that solid keeps this from counting. How much of it would form wasn't calculated. SiO leaves as fast as its vapour pressure in the model allows at 550 to 650 °C in rev-vdW-DF2; 550 to 650 °C in optB88-vdW; 425 to 475 °C in RPBE. That rate is an upper bound, and the pressure can be several powers of ten off, so any etching, onset or end of growth there is unsure. Near or below the simulated amounts of O*, DFT's layers rebuild the face or react, so their saturation is unsure, and a real face may go on reacting."}]}, {"quantity": "the width of the film's window of self-limited growth up to 400 °C, in K (25 for each temperature in it)", "methods_and_checks": ["Our own mean-field simulations of thermal ALD on one face of the film, every 25 °C from 50 to 650 °C, with rate constants from plane-wave DFT: rev-vdW-DF2's structures and vibrations, and each functional's single points. Doses are 10 Pa of the precursor for 2 s and 100 Pa of each co-reactant for 10 s. optB88-vdW is close kin to rev-vdW-DF2, and RPBE has no dispersion, which can give a molecule a false barrier to landing. The model has only the film's own surface and buries free carbon only where a quantity says so, so it can miss the decomposition that ends a real window. It assumes that by-products never return, so that an uphill cycle can run, that a dose of Si or B limits itself, and that just one layer of a compound film can react in a cycle, and mixes freely. It also assumes that H and a co-reactant's own species don't crowd the precursor's, though in DFT's layers they do. Many windows rest on that, so a note gives rev-vdW-DF2's value with shared crowding where it differs. Each cycle has its own list of steps, whose choice can change a carbon-bearing precursor's growth hundreds of times, and decide whether there is any. A full layer can jam, since a step's products need their whole size in it, which can give a false lack of growth. Growth can be very sensitive to those sizes: making one residue 7% smaller cut one cycle's a hundredfold, and giving fragments that differ only in H their own sizes, in place of one, moved some onsets by over 200 K, in several functionals alike. Growth counts as the film's where it's near its composition, the precursor doesn't go on depositing with its residues, and no one foreign solid stays favoured, with over one atom a nm² of its foreign elements on the face, through all the doses (in unlimited growth, the precursor's) of the last cycle, or of most of the last ones where they swing. One usually is after some dose, so a real film may be impure. Growth doesn't count as self-limited where a longer dose of the precursor, or of a co-reactant with Al or Zn, was found to raise the deposit steeply, to several layers. All four functionals put every checked deposition from a halide, a carbonyl or RuO4 too far uphill, by about half of its enthalpy's mean size, so a lack of growth, or etching, may be false even where they agree. This model missed our pass mark against published processes (70% of each outcome right, and temperatures within 50 K, better than guessing their median and 75% in order). So did an earlier version, whose cases guided its changes. It ran at its own doses, on flat faces, and is fitted to no case, but wasn't built blind to any. Growth counted, self-limited or not, at any temperature that the paper tried, unless one foreign solid stayed favoured. The figures are rev-vdW-DF2's. Its new cases are too few for a pass. Of 6 processes that grew the metal, it grew it in 3, but all of those are just old cases with one more dose. In 6 that grew an oxide or a nitride, it grew no metal, but nothing else either. For 7 precursors, its temperatures of decomposition were a mean 219 K from the published ones (42% of the absolute temperature; +162 K with its sign), or 120 K (23%; +40 K) if their carbon can become graphite, against 85 K for guessing their median. Many of the published ones are only upper bounds, and one is disputed. On the old cases, which are no test of the changes, it grew the metal in 19 of the 24 that did (RPBE in 4, and rev-vdW-DF2 in 2 if every adsorbate crowds every other), and wrongly in 3 of the 11 that didn't. It was off by 78 K (16%; +58 K) in 18 lowest reported temperatures of growth, against 47 K for guessing, and by 267 K (50%; +255 K) in 8 of decomposition, or 126 K (24%; +37 K) with graphite, against 86 K. Temperatures outside 50 to 650 °C count as those ends, and without graphite 9 of the 15 precursors didn't decompose below 650 °C. Most of the processes that grew the metal burn the ligands of Ru, Rh or Ir, and none confirms the model's growth from a chloride, or of a silicide or an aluminide. The model also missed our pass mark on published processes for Co, Cu, Ni, Pt, W and four nitrides, with no silicide or aluminide among them. They were listed beforehand, but the model was then changed after runs on closely related cycles, and a few weren't calculated. In rev-vdW-DF2 it grew the metal in 13 of 15 that did (7 if every adsorbate crowds every other, and 4 in RPBE), though two of those were only a Cu precursor's own decomposition. The count stayed at 13 until more of nitrogen's steps were added, which made it 14, but that came after these results had been seen, so the gain is no test. It grew the metal in just 2 of 12 more that had been set aside as poorer tests. It grew a conducting nitride in 2 of 10 that did, and only from 450 °C. Of 28 that gave an oxide, another nitride or nothing, it wrongly grew the conductor in 11 (4 with that crowding), and nothing in 14. With O₂ or O₃ as the only co-reactant, all 12 processes of Co, Cu, Ni and W really gave oxides, but it gave the metal in 7. It was off by a mean 122 K (23% of the absolute temperature; +89 K with its sign) in 11 lowest reported temperatures of growth, most of all on the nitrides, against 79 K for guessing their median. In 11 temperatures of decomposition, many only bounds and none on Cu or Ni, it was off by 264 K (51%; +264 K), or 135 K (26%; +84 K) with graphite, against 66 K. Those figures count as 650 °C the 2 that didn't grow below that, and the 7 that didn't decompose (1 with graphite)."], "members": [{"member": "Mo(110)", "note": "SiO leaves as fast as its vapour pressure in the model allows at 550 to 650 °C in rev-vdW-DF2; 550 to 650 °C in optB88-vdW; 425 to 550 °C in RPBE. That rate is an upper bound, and the pressure can be several powers of ten off, so any etching, onset or end of growth there is unsure. Near or below the simulated amounts of O*, DFT's layers rebuild the face or react, so their saturation is unsure, and a real face may go on reacting.", "rev-vdW-DF2": 0.0, "r²SCAN+rVV10": 0.0, "optB88-vdW": 0.0, "RPBE": 0.0}, {"member": "Mo(111)", "note": "MoO2Br or SiO leaves as fast as its vapour pressure in the model allows at 550 to 650 °C in rev-vdW-DF2; 525 to 550 °C in r²SCAN+rVV10; 500 to 650 °C in optB88-vdW; 425 to 525 °C in RPBE. That rate is an upper bound, and the pressure can be several powers of ten off, so any etching, onset or end of growth there is unsure. In rev-vdW-DF2 at 250 to 625 °C the cycles leave over 1.5 units of adsorbed oxide on each nm². Its crowding is from DFT's layers, which from 5 or 6 units a nm² are two storeys of linked oxide, so a real face may go on oxidising. Those curves are unsure among O*, and any oxyhalides keep their footprints. ", "rev-vdW-DF2": 0.0, "r²SCAN+rVV10": 0.0, "optB88-vdW": 0.0, "RPBE": 0.0}, {"member": "Mo(321)", "note": "In the model all sites are alike, and each fragment and top has the best place that was found, so on this face every site can act as the step's edge, and the terraces have no paths of their own. MoO3 or SiO leaves as fast as its vapour pressure in the model allows at 550 to 650 °C in rev-vdW-DF2; 550 to 650 °C in optB88-vdW; 425 to 525 °C in RPBE. That rate is an upper bound, and the pressure can be several powers of ten off, so any etching, onset or end of growth there is unsure. In rev-vdW-DF2 at 100 °C the cycles leave over 1.5 units of adsorbed oxide on each nm². It's crowded by its footprint, a rough rule on which the growth can depend strongly. Near or below the simulated amounts of O*, DFT's layers rebuild the face or react, so their saturation is unsure, and a real face may go on reacting.", "rev-vdW-DF2": 0.0, "r²SCAN+rVV10": 0.0, "optB88-vdW": 0.0, "RPBE": 0.0}, {"member": "Mo₃Si(110)", "note": "SiO leaves as fast as its vapour pressure in the model allows at 550 to 650 °C in rev-vdW-DF2; 550 to 650 °C in optB88-vdW; 425 to 550 °C in RPBE. That rate is an upper bound, and the pressure can be several powers of ten off, so any etching, onset or end of growth there is unsure. Near or below the simulated amounts of O*, DFT's layers rebuild the face or react, so their saturation is unsure, and a real face may go on reacting.", "rev-vdW-DF2": 0.0, "r²SCAN+rVV10": 0.0, "optB88-vdW": 0.0, "RPBE": 0.0}, {"member": "Mo₅Si₃(110)", "note": "MoOBr2 or SiO leaves as fast as its vapour pressure in the model allows at 550 to 650 °C in rev-vdW-DF2; 375 °C in r²SCAN+rVV10; 550 to 650 °C in optB88-vdW; 425 to 550 °C in RPBE. That rate is an upper bound, and the pressure can be several powers of ten off, so any etching, onset or end of growth there is unsure. Near or below the simulated amounts of O*, DFT's layers rebuild the face or react, so their saturation is unsure, and a real face may go on reacting.", "rev-vdW-DF2": 0.0, "r²SCAN+rVV10": 0.0, "optB88-vdW": 0.0, "RPBE": 0.0}, {"member": "hexagonal MoSi₂(10-11)", "note": "MoOBr3 or SiO leaves as fast as its vapour pressure in the model allows at 550 to 650 °C in rev-vdW-DF2; 75 and 550 to 650 °C in optB88-vdW; 425 to 475 °C in RPBE. That rate is an upper bound, and the pressure can be several powers of ten off, so any etching, onset or end of growth there is unsure. Near or below the simulated amounts of O*, DFT's layers rebuild the face or react, so their saturation is unsure, and a real face may go on reacting.", "rev-vdW-DF2": 0.0, "r²SCAN+rVV10": 0.0, "optB88-vdW": 0.0, "RPBE": 0.0}, {"member": "tetragonal MoSi₂(110)", "note": "MoO2Br or SiO leaves as fast as its vapour pressure in the model allows at 550 to 650 °C in rev-vdW-DF2; 500 and 550 to 650 °C in optB88-vdW; 425 to 550 °C in RPBE. That rate is an upper bound, and the pressure can be several powers of ten off, so any etching, onset or end of growth there is unsure.", "rev-vdW-DF2": 0.0, "r²SCAN+rVV10": 0.0, "optB88-vdW": 0.0, "RPBE": 0.0}, {"member": "tetragonal MoSi₂(112)", "note": "SiO leaves as fast as its vapour pressure in the model allows at 550 to 650 °C in rev-vdW-DF2; 550 to 650 °C in optB88-vdW; 425 to 475 °C in RPBE. That rate is an upper bound, and the pressure can be several powers of ten off, so any etching, onset or end of growth there is unsure. Near or below the simulated amounts of O*, DFT's layers rebuild the face or react, so their saturation is unsure, and a real face may go on reacting.", "rev-vdW-DF2": 0.0, "r²SCAN+rVV10": 0.0, "optB88-vdW": 0.0, "RPBE": 0.0}], "agreement": {"margin": 25.0, "all methods but RPBE": {"on_each_member's_sign": {"agree": 0, "disagree": 0, "too_close_to_tell": 8}, "on_each_pair's_order": {"agree": 0, "disagree": 0, "too_close_to_tell": 28}}, "all methods": {"on_each_member's_sign": {"agree": 0, "disagree": 0, "too_close_to_tell": 8}, "on_each_pair's_order": {"agree": 0, "disagree": 0, "too_close_to_tell": 28}}, "r²SCAN+rVV10 against rev-vdW-DF2": {"on_each_member's_sign": {"agree": 0, "disagree": 0, "too_close_to_tell": 8}, "on_each_pair's_order": {"agree": 0, "disagree": 0, "too_close_to_tell": 28}, "mean_difference": 0.0, "mean_absolute_difference_as_percent_of_the_mean_size": null, "mean_absolute_difference_in_changes_between_members_as_percent_of_their_mean_size": null}, "optB88-vdW against rev-vdW-DF2": {"on_each_member's_sign": {"agree": 0, "disagree": 0, "too_close_to_tell": 8}, "on_each_pair's_order": {"agree": 0, "disagree": 0, "too_close_to_tell": 28}, "mean_difference": 0.0, "mean_absolute_difference_as_percent_of_the_mean_size": null, "mean_absolute_difference_in_changes_between_members_as_percent_of_their_mean_size": null}, "RPBE against rev-vdW-DF2": {"on_each_member's_sign": {"agree": 0, "disagree": 0, "too_close_to_tell": 8}, "on_each_pair's_order": {"agree": 0, "disagree": 0, "too_close_to_tell": 28}, "mean_difference": 0.0, "mean_absolute_difference_as_percent_of_the_mean_size": null, "mean_absolute_difference_in_changes_between_members_as_percent_of_their_mean_size": null}}}]}